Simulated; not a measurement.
{"formula": "LaSiF7", "space_group": "P2_1/m", "property": "effective masses", "method": {"name": "r²SCAN without spin–orbit coupling or phonons, as the bare bands' conductivity masses, averaged over each edge's carriers at 300 K", "program": "The DFT code and BoltzTraP2 26.3.1"}, "notes": ["A carrier's mass is the harmonic mean over directions.", "The distance to the next band is the least at one k-point, among the states within 0.1 eV of the edge.", "A density-of-states mass gives the effective density of states at 300 K, and can lie under the conductivity mass where a band isn't parabolic.", "Values are capped at 50 mₑ. A heavier mass is only rough, and the interpolation's noise can make it far too light.", "Coordinates of k are in the reciprocal axes of the conventional cell.", "The remaining notes are on the crystal's structure and ground state.", "The gap of a halide in r²SCAN is typically 25 to 35% too narrow, by our tests."], "caution": "Some of these results are doubtful; see the notes after them.", "structure": {"cell": {"a": 6.22, "b": 4.983, "c": 7.948, "beta": 101.75}, "sites": [["La", "2e", 0.1689, 0.25, 0.1838], ["Si", "2e", 0.3025, 0.25, 0.7155], ["F", "2e", 0.2628, 0.25, 0.4991], ["F", "2e", 0.343, 0.25, 0.9341], ["F", "2e", 0.8862, 0.25, 0.9368], ["F", "4f", 0.108, 0.0121, 0.7067], ["F", "4f", 0.498, 0.0136, 0.7255]], "relaxed_in": "r²SCAN", "starting_structure": "a guess, made by putting other elements into another crystal's structure, and relaxing or resizing it with learned potentials"}, "values": {"electron_mass_mₑ": "over 50", "electron_masses_by_direction_mₑ": {"along b": 19, "at 18° from [101]": "over 50", "at 4° from [10−1]": "over 50"}, "electron_density_of_states_mass_mₑ": 36, "effective_density_of_conduction_states_at_300_K_per_cm3": 5.4e+21, "conduction_bottom_at": "zone-boundary point k = (0.5, 0, −0.5)", "distance_to_the_next_conduction_band_eV": 0.0, "hole_mass_mₑ": 4.2, "hole_masses_by_direction_mₑ": {"along b": 1.4, "at 2° from a": "over 50", "at 2° from the normal to the ab plane": "over 50"}, "hole_density_of_states_mass_mₑ": 12, "effective_density_of_valence_states_at_300_K_per_cm3": 1.1e+21, "valence_top_at": "zone-boundary point k = (0.5, 0, 0)", "distance_to_the_next_valence_band_eV": 0.0}, "ground_state": {"method": "r²SCAN", "program": "dft", "energy_above_hull_meV_per_atom": 0, "magnetic_order": "none"}, "notes_on_the_results": {"notes": ["The conduction band comes within 0.02 eV of its bottom at the zone-boundary point k = (0.5, 0, 0) too.", "Electrons, whose edge lies at the zone-boundary point k = (0.5, 0, −0.5): 18.8 mₑ along b, 1600 at 18° from [101] and 2800 at 4° from [10−1], with a harmonic mean of 55. Their band comes within 0.02 eV of that edge at the zone-boundary point k = (0.5, 0, 0), where the gap counts as direct. Their density-of-states mass, with all bands and valleys, is 36.0 mₑ. At the edge's own wavevector, the next band lies 0.03 eV higher. Among the states within 0.1 eV of the edge, that vertical distance falls to zero.", "Holes, whose edge lies at the zone-boundary point k = (0.5, 0, 0): 1.44 mₑ along b, 66 at 2° from a and 200 at 2° from the normal to the ab plane, with a harmonic mean of 4.19. Their density-of-states mass, with all bands and valleys, is 12.1 mₑ. At the edge's own wavevector, the next band lies 0.02 eV lower. Among the states within 0.1 eV of the edge, that vertical distance falls to zero.", "With spin–orbit coupling the conduction bottom is at Γ, so the electrons' masses may differ from these."], "on_the_method": {"known_error": "We have no test on bands as narrow as its electrons' and holes', whose masses depend strongly on the functional, and whose real carriers often hop as small polarons."}}, "run_times": {"this_property": ["r²SCAN single point with band energies, 5 runs (18 atoms, 40 k-points): from 10 s (bands at 74 k-points) to 21 s (bands at 320 k-points) on 16 vCPUs (AMD EPYC), summing to 79 s.", "r²SCAN single point with band energies (18 atoms, 40 k-points, bands at 1 k-point): 8 s on 4 vCPUs (AMD EPYC).", "BoltzTraP2, band interpolation and Boltzmann transport (18 atoms, 22 bands, 582 irreducible k-points): 22 s on 4 vCPUs (AMD EPYC).", "Together these used 23 vCPU-minutes."]}}